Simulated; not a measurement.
{"property": "how strain changes a point defect's energies", "host": "diamond", "formula": "C", "defect": "Al on a site of C paired with S on a site of C", "symbol": "Al_C–S_C", "method": "Plane-wave PAW DFT, in a supercell of 256 sites with one k-point away from Γ, Gaussian smearing of 0.01 eV and no symmetry, at 0 K and without vibrations, dispersion or spin–orbit coupling. Each charge starts from its own lowest site, structure and spin, which a search of many sites, rebonded shapes and random moves had found in r²SCAN and HSE06, without strain and with an older build. HSE06 relaxed the atoms to 0.005 eV/Å without strain, and to 0.01 at each strain of the series. DD-r²SCAN and r²SCAN each moved the atoms again, without strain. Each method has its own lattice and elastic constants, and its cutoff's middle is 390 eV in HSE06, 450 eV in DD-r²SCAN and 450 eV in r²SCAN. DD-r²SCAN is a dielectric-dependent global hybrid on r²SCAN, whose 17.3% of exact exchange is the inverse of r²SCAN's optical permittivity. G₀W₀ gives only the slope of the host's gap, on r²SCAN's orbitals and lattice and among 6×6×6 k-points. Each relaxed cell was searched for lower electronic states, with an open shell's net spin held. A strained one starts from the unstrained structure and magnetic order, so another form may come lower under strain. Dipoles come from the stress less the perfect supercell's, averaged over the defect's own symmetry. Charged formation energies have Kumagai and Oba's correction, with r²SCAN's static permittivity and its slope in the strain. Their dipoles take the band edge's own slope, in place of the program's estimated offset.", "known_error": "Against measurements, and as a share of their mean size, HSE06 missed the volumes of 12 dopants in Si, Ge, GaAs and diamond by 20% on average, the pressure shifts of 16 levels in Si, Ge, GaAs and InP by 19%, and the traceless dipoles of 6 defects in Si and diamond by 26%, with every clear sign right. Most of those levels' shifts are largely the band's own. No other host was checked, and so no oxide or nitride.", "definitions": "Strain and stress are positive in tension. The conventional cell's a lies along x and its b in the plane of x and y, and tensors are listed as xx, yy, zz, yz, xz and xy. The elastic dipole is minus the formation energy's slope in the strain, with the atoms' chemical potentials fixed. The relaxation volume is that energy's slope in the pressure, where 1 Å³ is 6.24 meV/GPa. It's the crystal's change of volume at a fixed number of sites. An atom's listed neighbours are only its nearest, and may leave out bonds that are over about a tenth longer. A charged defect's values depend on where its electrons go, and have the Fermi level tied to the valence band's top unless they name the conduction band. Where a strain splits either edge, dipoles and slopes take its mean, while the series takes the highest valence state and the lowest conduction one. Under biaxial strain the crystal is a film on the named plane with a free face, and under uniaxial stress a bar along the named direction with free sides, both by linear elasticity. Slopes are for the printed orientation under each equivalent plane or direction. The series takes at each sign the one that lowers the energy most, as if the defect could turn. Each charge is oriented and turned by itself, so the difference of two charges' printed slopes needn't be a level's.", "notes": [], "host_crystal": {"space_group": "Fd-3m", "a_b_c_Å": {"HSE06": [3.545, 3.545, 3.545], "DD-r²SCAN": [3.546, 3.546, 3.546], "r²SCAN": [3.56, 3.56, 3.56]}, "volume_per_atom_Å3": {"HSE06": 5.57, "DD-r²SCAN": 5.57, "r²SCAN": 5.64}, "bulk_modulus_GPa": {"HSE06": 471, "DD-r²SCAN": 471, "r²SCAN": 451}, "elastic_constants_in_HSE06_GPa": {"C11": 1138, "C12": 137, "C44": 609}, "band_gap_eV": {"HSE06": 5.33, "DD-r²SCAN": 5.62, "r²SCAN": 4.36}, "gap_under_pressure_meV_per_GPa": {"HSE06": 5.3, "DD-r²SCAN": 5.4, "r²SCAN": 5.1, "G₀W₀": 6.2}, "dipole_to_add_per_unit_charge_for_the_conduction_band_in_HSE06_eV": [2.5, 2.5, 2.5, 0.0, 0.0, 0.0]}, "states": [{"charge": 1, "net_spin_μB": 0, "structure_in_HSE06": {"point_group_within_0.04_Å": "3m", "in_words": "One S has 3 C at 1.70 Å and 1 Al at 2.06 Å, and lies on a site of C, which in the perfect crystal has 4 neighbours at a mean 1.53 Å. One Al has 3 C at 1.73 Å, 1 S at 2.06 Å and 3 C at 2.16 Å, and lies 0.56 Å from a site of C, which in the perfect crystal has 4 neighbours at a mean 1.53 Å.", "nearest_atoms_Å": ["S -0.60 0.60 -0.60", "Al 0.60 -0.60 0.60", "C 0.36 1.59 -1.59", "C -1.59 -0.36 -1.59", "C -1.59 1.59 0.36", "C 1.30 -1.30 -0.82", "C -0.82 -1.30 1.30", "C 1.30 0.82 1.30", "C 2.10 -2.10 0.23", "C 0.23 -2.10 2.10", "C 2.10 -0.23 2.10"]}, "Bader_charges_and_volumes_in_HSE06": "S +0.22 e and 10.1 Å³; Al +2.43 e and 2.9 Å³", "elastic_dipole_eV": {"HSE06": [48.4, 48.4, 48.4, 7.1, -7.1, 7.1], "DD-r²SCAN": [48.8, 48.8, 48.8, 7.2, -7.2, 7.2], "r²SCAN": [47.7, 47.7, 47.7, 7.1, -7.1, 7.1]}, "relaxation_volume_Å3": {"HSE06": 16.5, "DD-r²SCAN": 16.6, "r²SCAN": 16.9}, "relaxation_volume_with_the_Fermi_level_at_the_conduction_band_Å3": {"HSE06": 17.3, "DD-r²SCAN": 17.5, "r²SCAN": 17.8}, "slopes_of_the_formation_energy": {"meV_per_%_of_biaxial_strain": {"(0 0 1), (0 1 0), (1 0 0)": {"HSE06": -852, "DD-r²SCAN": -868, "r²SCAN": -851}}, "meV_per_%_of_strain_under_uniaxial_stress": {"[1 1 0], [1 0 -1], [0 1 1]": {"HSE06": -493, "DD-r²SCAN": -503, "r²SCAN": -492}, "[1 -1 0], [1 0 1], [0 1 -1]": {"HSE06": -350, "DD-r²SCAN": -357, "r²SCAN": -348}}}}, {"charge": 0, "net_spin_μB": 1, "structure_in_HSE06": {"point_group_within_0.04_Å": "m", "in_words": "One S has 3 C at 1.71 to 1.72 Å and 1 Al at 2.01 Å, and lies 0.18 Å from a site of C, which in the perfect crystal has 4 neighbours at a mean 1.53 Å. One Al has 3 C at 1.73 to 1.74 Å and 1 S at 2.01 Å, and lies 0.33 Å from a site of C, which in the perfect crystal has 4 neighbours at a mean 1.53 Å. The largest moments, in μB, are 0.32 on S, 0.15 on C and 0.15 on C.", "nearest_atoms_Å": ["S -0.56 0.56 -0.62", "Al 0.56 -0.56 0.62", "C 0.53 1.61 -1.41", "C -1.61 -0.53 -1.41", "C -1.49 1.49 0.48", "C 1.41 -1.41 -0.63", "C -0.71 -1.40 1.46", "C 1.40 0.71 1.46"]}, "Bader_charges_and_volumes_in_HSE06": "S +0.12 e and 10.2 Å³; Al +2.40 e and 3.0 Å³", "elastic_dipole_eV": {"HSE06": [58.8, 58.8, 40.3, 3.3, -3.3, 17.8], "DD-r²SCAN": [59.4, 59.4, 40.4, 3.4, -3.4, 17.8], "r²SCAN": [58.0, 58.0, 39.3, 3.4, -3.4, 17.1]}, "relaxation_volume_Å3": {"HSE06": 17.9, "DD-r²SCAN": 18.1, "r²SCAN": 18.4}, "slopes_of_the_formation_energy": {"meV_per_%_of_biaxial_strain": {"(0 0 1)": {"HSE06": -1079, "DD-r²SCAN": -1098, "r²SCAN": -1075}, "(0 1 0), (1 0 0)": {"HSE06": -849, "DD-r²SCAN": -867, "r²SCAN": -848}}, "meV_per_%_of_strain_under_uniaxial_stress": {"[1 1 0]": {"HSE06": -714, "DD-r²SCAN": -724, "r²SCAN": -704}, "[1 -1 0]": {"HSE06": -354, "DD-r²SCAN": -364, "r²SCAN": -357}, "[1 0 -1], [0 1 1]": {"HSE06": -454, "DD-r²SCAN": -463, "r²SCAN": -453}, "[1 0 1], [0 1 -1]": {"HSE06": -386, "DD-r²SCAN": -394, "r²SCAN": -384}}}}, {"charge": -1, "net_spin_μB": 0, "structure_in_HSE06": {"point_group_within_0.04_Å": "m", "in_words": "One S has 3 C at 1.72 to 1.75 Å and 1 Al at 1.99 Å, and lies 0.38 Å from a site of C, which in the perfect crystal has 4 neighbours at a mean 1.53 Å. One Al has 3 C at 1.74 to 1.75 Å and 1 S at 1.99 Å, and lies on a site of C, which in the perfect crystal has 4 neighbours at a mean 1.53 Å. The host's other largest moves are C by 0.36 Å and C by 0.36 Å.", "nearest_atoms_Å": ["S -0.53 0.53 -0.65", "Al 0.53 -0.53 0.65", "C -1.61 -0.67 -1.25", "C 0.67 1.61 -1.25", "C 1.48 -1.48 -0.46", "C -0.61 -1.47 1.59", "C 1.47 0.61 1.59", "C -1.39 1.39 0.59"]}, "Bader_charges_and_volumes_in_HSE06": "S +0.09 e and 10.0 Å³; Al +2.39 e and 3.1 Å³", "elastic_dipole_eV": {"HSE06": [66.1, 66.1, 32.8, 0.8, -0.8, 29.8], "DD-r²SCAN": [67.2, 67.2, 32.6, 0.9, -0.9, 30.1], "r²SCAN": [65.9, 65.9, 31.5, 1.1, -1.1, 29.4]}, "relaxation_volume_Å3": {"HSE06": 18.7, "DD-r²SCAN": 18.9, "r²SCAN": 19.3}, "relaxation_volume_with_the_Fermi_level_at_the_conduction_band_Å3": {"HSE06": 17.9, "DD-r²SCAN": 18.1, "r²SCAN": 18.5}, "slopes_of_the_formation_energy": {"meV_per_%_of_biaxial_strain": {"(0 0 1)": {"HSE06": -1244, "DD-r²SCAN": -1272, "r²SCAN": -1250}, "(0 1 0), (1 0 0)": {"HSE06": -830, "DD-r²SCAN": -850, "r²SCAN": -832}}, "meV_per_%_of_strain_under_uniaxial_stress": {"[1 1 0]": {"HSE06": -916, "DD-r²SCAN": -933, "r²SCAN": -915}, "[1 -1 0]": {"HSE06": -315, "DD-r²SCAN": -326, "r²SCAN": -319}, "[1 0 -1], [0 1 1]": {"HSE06": -419, "DD-r²SCAN": -430, "r²SCAN": -422}, "[1 0 1], [0 1 -1]": {"HSE06": -403, "DD-r²SCAN": -412, "r²SCAN": -399}}}}], "levels": [{"transition": "(+1/0)", "above_the_valence_band_eV": {"HSE06": 3.99, "DD-r²SCAN": 4.1, "r²SCAN": 3.4}, "growth_of_its_distance_from_the_valence_band_meV_per_GPa": {"HSE06": 9, "DD-r²SCAN": 9, "r²SCAN": 9}, "growth_of_its_distance_from_the_conduction_band_meV_per_GPa": {"HSE06": -4, "DD-r²SCAN": -4, "r²SCAN": -4}}, {"transition": "(0/-1)", "above_the_valence_band_eV": {"HSE06": 4.5, "DD-r²SCAN": 4.73, "r²SCAN": 3.96}, "growth_of_its_distance_from_the_valence_band_meV_per_GPa": {"HSE06": 5, "DD-r²SCAN": 6, "r²SCAN": 6}, "growth_of_its_distance_from_the_conduction_band_meV_per_GPa": {"HSE06": 0, "DD-r²SCAN": 0, "r²SCAN": -1}}], "agreement_of_the_methods": "Each of the defect's volumes and slopes has 3 methods. Of the 22 that aren't close to zero, they agree on every sign, and their range is a median 2% of the largest size. They agree on the order of the charges' volumes.", "series_in_HSE06": {"hydrostatic_pressure": {"volume_change_%": [-1.5, 0.0, 1.5], "pressure_GPa": [7.27, 0.0, -6.85], "band_gap_eV": [5.365, 5.327, 5.29], "charge_+1": {"change_in_formation_energy_meV": [731, 0, -718], "the_same_at_the_conduction_band_meV": [769, 0, -755], "mean_distance_from_S_to_its_3_nearest_C_Å": [1.69, 1.697, 1.704], "mean_distance_from_Al_to_its_3_nearest_C_Å": [1.724, 1.731, 1.738]}, "charge_0": {"change_in_formation_energy_meV": [796, 0, -782], "mean_distance_from_S_to_its_3_nearest_C_Å": [1.702, 1.71, 1.719], "mean_distance_from_Al_to_its_3_nearest_C_Å": [1.727, 1.736, 1.744]}, "charge_-1": {"change_in_formation_energy_meV": [834, 0, -818], "mean_distance_from_S_to_its_3_nearest_C_Å": [1.719, 1.727, 1.736], "mean_distance_from_Al_to_its_3_nearest_C_Å": [1.742, 1.75, 1.758]}, "(+1/0)_above_the_valence_band_eV": [4.059, 3.995, 3.931], "(0/-1)_above_the_valence_band_eV": [4.542, 4.504, 4.468]}, "biaxial_strain_on_(0 0 1)_unless_another_is_named": {"strain_%": [-2.0, -1.0, 0.0, 1.0, 2.0], "stress_GPa": [-26.75, -12.89, 0.0, 11.97, 23.08], "volume_change_per_unit_strain": 1.76, "band_gap_eV": [5.068, 5.2, 5.327, 4.951, 4.59], "rise_of_the_valence_top_beyond_its_mean_slope_meV": [146, 69, 0, 130, 254], "what_spin–orbit_coupling_would_add_to_that_rise_meV": [0, 0, 0, -5, -5], "charge_+1": {"change_in_formation_energy_meV": [1853, 921, 0, -718, -1438], "the_same_at_the_conduction_band_meV": [1594, 794, 0, -1094, -2175], "mean_distance_from_S_to_its_3_nearest_C_Å": [1.682, 1.69, 1.697, 1.705, 1.713], "mean_distance_from_Al_to_its_3_nearest_C_Å": [1.715, 1.723, 1.731, 1.739, 1.747]}, "charge_0": {"plane": ["(0 1 0)", "(0 1 0)", null, "(0 0 1)", "(0 0 1)"], "change_in_formation_energy_meV": [1703, 850, 0, -1072, -2129], "mean_distance_from_S_to_its_3_nearest_C_Å": [1.691, 1.7, 1.71, 1.719, 1.728], "mean_distance_from_Al_to_its_3_nearest_C_Å": [1.717, 1.726, 1.736, 1.745, 1.754]}, "charge_-1": {"plane": ["(0 1 0)", "(0 1 0)", null, "(0 0 1)", "(0 0 1)"], "change_in_formation_energy_meV": [1525, 764, 0, -1365, -2704], "mean_distance_from_S_to_its_3_nearest_C_Å": [1.706, 1.716, 1.727, 1.736, 1.744], "mean_distance_from_Al_to_its_3_nearest_C_Å": [1.731, 1.741, 1.75, 1.759, 1.768]}, "(+1/0)_above_the_valence_band_eV": [3.845, 3.924, 3.995, 3.641, 3.304], "(0/-1)_above_the_valence_band_eV": [4.326, 4.417, 4.504, 4.211, 3.929]}, "uniaxial_stress_along_[1 1 0]_unless_another_is_named": {"strain_%": [-1.0, 0.0, 1.0], "stress_GPa": [-12.67, 0.0, 11.93], "volume_change_per_unit_strain": 0.87, "band_gap_eV": [5.246, 5.327, 5.129], "rise_of_the_valence_top_beyond_its_mean_slope_meV": [52, 0, 63], "what_spin–orbit_coupling_would_add_to_that_rise_meV": [-4, 0, -4], "charge_+1": {"direction": ["[1 -1 0]", null, "[1 1 0]"], "change_in_formation_energy_meV": [399, 0, -429], "the_same_at_the_conduction_band_meV": [318, 0, -627], "mean_distance_from_S_to_its_3_nearest_C_Å": [1.695, 1.697, 1.703], "mean_distance_from_Al_to_its_3_nearest_C_Å": [1.729, 1.731, 1.737]}, "charge_0": {"direction": ["[1 -1 0]", null, "[1 1 0]"], "change_in_formation_energy_meV": [350, 0, -712], "mean_distance_from_S_to_its_3_nearest_C_Å": [1.708, 1.71, 1.717], "mean_distance_from_Al_to_its_3_nearest_C_Å": [1.733, 1.736, 1.742]}, "charge_-1": {"direction": ["[1 -1 0]", null, "[1 1 0]"], "change_in_formation_energy_meV": [258, 0, -972], "mean_distance_from_S_to_its_3_nearest_C_Å": [1.726, 1.727, 1.734], "mean_distance_from_Al_to_its_3_nearest_C_Å": [1.747, 1.75, 1.756]}, "(+1/0)_above_the_valence_band_eV": [3.946, 3.995, 3.712], "(0/-1)_above_the_valence_band_eV": [4.412, 4.504, 4.243]}}, "run_times": ["HSE06 relaxation and search for lower states of the perfect supercell, in the DFT code (256 atoms): 571 s on 8 vCPUs (AMD EPYC).", "HSE06 relaxation and search for lower states, in the DFT code, 3 runs (256 atoms): 23 to 38 s each on one H100.", "HSE06 relaxations and searches for lower states under strain of the perfect supercell, in the DFT code, 3 runs (256 atoms): 35 to 52 s each on one H200.", "HSE06 relaxations and searches for lower states under strain of the perfect supercell, in the DFT code, 2 runs (256 atoms): 37 to 60 s each on one H100.", "HSE06 relaxations and searches for lower states under strain, in the DFT code, 3 runs (256 atoms): 147 to 159 s each on one H100.", "DD-r²SCAN relaxation and search for lower states of the perfect supercell, in the DFT code (256 atoms): 37 s on one H200.", "DD-r²SCAN relaxation and search for lower states, in the DFT code, 3 runs (256 atoms): 38 to 52 s each on one H100.", "r²SCAN relaxation and search for lower states of the perfect supercell, in the DFT code (256 atoms): 114 s on 8 vCPUs (AMD EPYC).", "r²SCAN relaxation and search for lower states, in the DFT code, 3 runs (256 atoms): 148 to 429 s each on 8 vCPUs (AMD EPYC 9755)."]}